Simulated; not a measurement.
{"formula": "Ra2AcTaO6", "space_group": "C2/m", "property": "Bader charges", "method": {"name": "r²SCAN, with Bader's analysis of the density", "program": "our DFT code", "known_error": "In our tests on over 100 crystals, our DFT code's and VASP's mean charges of an element differed by 0.01 e in the median, and by about 0.3 e at most, in perchlorates, where our DFT code's match a calculation with all the electrons."}, "notes": ["A Bader charge is not an oxidation state: in a salt it's usually smaller, and in an alloy it also counts how the atoms share the space.", "Our own script averages the atoms' charges, and gives any maximum of the density on a bond between two like atoms of a non-metal or metalloid to those atoms.", "The values leave out spin–orbit coupling.", "The remaining notes are on the crystal's structure and ground state.", "Nearly all the compounds of Ra from which the hull is built are copies of like elements' compounds, so a missing competing phase is likelier than usual.", "In a wide-gap oxide of Ti, V, Nb, Ta, Mo or W, the gap in r²SCAN is typically 0 to 15% below the measured edge of absorption, by our tests."], "structure": {"cell": {"a": 10.793, "b": 6.235, "c": 6.311, "beta": 125.17}, "sites": [["Ra", "4i", 0.2478, 0, 0.7429], ["Ac", "2a", 0, 0, 0], ["Ta", "2d", 0, 0.5, 0.5], ["O", "4i", 0.2773, 0, 0.2163], ["O", "8j", 0.0334, 0.273, 0.3122]], "relaxed_in": "r²SCAN", "starting_structure": "a guess, made by putting other elements into another crystal's structure, with its cell estimated from like compounds, by learned potentials and a fit to DFT's volumes"}, "values": {"mean_charges_e": {"Ra": 1.61, "Ac": 2.22, "Ta": 3.01, "O": -1.41}, "mean_basin_volumes_Å3": {"Ra": 27.2, "Ac": 20.6, "Ta": 9.0, "O": 14.9}}, "ground_state": {"method": "r²SCAN", "program": "our DFT code", "energy_above_hull_meV_per_atom": 0, "magnetic_order": "none"}, "run_times": {"this_property": ["Our DFT code, r²SCAN single point with Bader charges (10 atoms, 6×6×6 k-mesh): 30 s on 4 vCPUs (Intel Xeon)."]}}